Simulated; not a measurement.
{"material": "amorphous Si₉₄Y₆ oxide", "family": "silicate, aluminate and oxynitride glasses", "design": {"Al": 0, "Mg": 0, "Sr": 0, "La": 0, "Y": 6, "Sc": 0, "Ta": 0, "Ti": 0, "nitrogen": 0}, "nominal_atomic_percent": {"Si": 31.65, "Y": 2.02, "O": 66.33}, "method": "One small cell of this glass, which a learned potential quenched from the melt. r²SCAN in the DFT code relaxed the atoms without spin, in a cell whose volume the potential had set, and HSE06 was run on the result. A gap lies between a cell's highest filled and lowest empty levels at Γ, so tail and defect states count. The formation energy is from the elements' crystals and O₂ and N₂ molecules, with no correction. The quench is many orders of magnitude faster than any real melt's, and the glass has no hydrogen or pores, so a deposited film may be denser or lighter. This composition may crystallise or unmix when it is really melted.", "check_against_measurements": "None of these values has been checked against measurements.", "atoms_in_the_cell": {"O": 53, "Si": 25, "Y": 2}, "shows_crystalline_order": false, "formation_energy_ev_per_atom": -2.968, "r2scan_gap_ev": 5.083, "hse06_gap_ev": 6.175, "relaxation": {"converged": true, "steps": 7, "energy_change_ev": -0.104, "largest_force_left_ev_per_angstrom": 0.046}, "structure_from_the_learned_potential": {"cubic_cell_side_angstrom": 10.685, "positions_angstrom": {"O": [[3.783, 4.295, 7.349], [3.371, 9.203, 8.16], [6.071, 5.577, 6.563], [10.507, 5.934, 5.735], [10.062, 6.175, 0.961], [10.141, 10.205, 9.991], [3.558, 7.778, 3.086], [3.432, 3.019, 1.213], [0.995, 4.135, 1.34], [0.681, 5.81, 3.313], [5.377, 4.413, 0.696], [6.317, 7.397, 9.605], [8.594, 0.556, 1.121], [9.764, 10.6, 7.406], [0.134, 4.368, 8.294], [7.849, 8.953, 8.165], [8.291, 4.352, 7.237], [6.042, 1.078, 1.222], [9.578, 8.331, 6.222], [7.743, 4.587, 4.541], [1.813, 4.363, 5.277], [3.715, 2.596, 5.371], [5.64, 0.932, 4.789], [3.068, 10.258, 3.48], [2.533, 9.385, 0.045], [2.981, 8.616, 5.561], [5.222, 3.134, 3.274], [7.912, 2.206, 3.123], [6.008, 2.049, 9.475], [9.608, 6.547, 8.093], [5.35, 9.083, 4.545], [6.225, 3.116, 5.881], [10.366, 9.364, 1.794], [10.081, 3.709, 4.164], [7.248, 6.079, 0.754], [3.812, 5.245, 2.664], [5.178, 5.33, 9.143], [1.291, 7.611, 7.283], [8.65, 4.311, 1.967], [7.592, 10.039, 5.785], [8.758, 4.704, 9.882], [1.968, 3.088, 9.85], [4.617, 6.881, 0.762], [3.869, 6.877, 7.286], [2.028, 6.598, 1.248], [7.218, 10.386, 3.174], [3.986, 0.669, 9.87], [1.296, 1.452, 1.279], [1.579, 0.171, 8.661], [6.204, 10.011, 9.865], [10.448, 1.923, 8.872], [8.243, 8.747, 0.169], [1.853, 2.659, 7.296]], "Si": [[10.646, 0.317, 8.713], [8.586, 3.675, 3.444], [10.477, 7.125, 6.831], [7.151, 4.431, 6.065], [5.639, 0.742, 10.314], [4.792, 5.621, 7.552], [7.176, 8.74, 9.621], [2.762, 3.512, 6.265], [6.476, 10.254, 4.61], [5.824, 6.142, 10.607], [5.215, 2.465, 4.782], [0.414, 4.921, 4.633], [9.34, 9.847, 0.676], [2.843, 8.114, 7.079], [4.55, 3.948, 2.036], [8.667, 5.34, 0.71], [1.816, 2.863, 0.841], [0.903, 2.998, 8.566], [9.303, 4.975, 8.376], [3.751, 8.996, 4.175], [3.521, 6.682, 1.923], [2.882, 10.16, 9.39], [7.421, 0.952, 2.154], [0.742, 5.707, 1.7], [8.663, 9.5, 6.89]], "Y": [[1.685, 10.092, 1.838], [4.343, 3.272, 9.619]]}}, "structure_relaxed_by_dft": {"cubic_cell_side_angstrom": 10.685, "positions_angstrom": {"O": [[3.807, 4.299, 7.315], [3.344, 9.175, 8.211], [6.09, 5.602, 6.568], [10.481, 5.926, 5.727], [10.069, 6.198, 0.941], [10.141, 10.188, 10.001], [3.619, 7.763, 3.11], [3.409, 3.006, 1.207], [0.998, 4.171, 1.333], [0.666, 5.813, 3.317], [5.367, 4.392, 0.704], [6.281, 7.429, 9.569], [8.586, 0.518, 1.114], [9.8, 10.578, 7.407], [0.13, 4.334, 8.237], [7.875, 8.951, 8.166], [8.291, 4.359, 7.21], [6.047, 1.057, 1.219], [9.576, 8.325, 6.214], [7.728, 4.582, 4.525], [1.786, 4.354, 5.291], [3.685, 2.585, 5.342], [5.639, 0.934, 4.802], [3.072, 10.236, 3.509], [2.523, 9.416, 0.102], [3.018, 8.598, 5.579], [5.198, 3.128, 3.273], [7.91, 2.222, 3.086], [6.014, 2.076, 9.501], [9.62, 6.533, 8.083], [5.378, 9.088, 4.576], [6.186, 3.144, 5.884], [10.352, 9.335, 1.807], [10.068, 3.702, 4.165], [7.25, 6.07, 0.697], [3.796, 5.224, 2.656], [5.196, 5.325, 9.14], [1.284, 7.61, 7.259], [8.671, 4.348, 1.962], [7.614, 10.061, 5.795], [8.785, 4.702, 9.864], [1.95, 3.105, 9.844], [4.619, 6.876, 0.762], [3.859, 6.866, 7.32], [2.033, 6.63, 1.289], [7.232, 10.399, 3.196], [3.998, 0.662, 9.87], [1.235, 1.482, 1.244], [1.584, 0.187, 8.699], [6.228, 10.033, 9.843], [10.437, 1.909, 8.864], [8.239, 8.723, 0.161], [1.882, 2.646, 7.307]], "Si": [[10.648, 0.301, 8.735], [8.583, 3.682, 3.425], [10.471, 7.124, 6.817], [7.142, 4.441, 6.048], [5.646, 0.744, 10.312], [4.802, 5.627, 7.549], [7.185, 8.753, 9.615], [2.761, 3.51, 6.261], [6.494, 10.258, 4.626], [5.817, 6.177, 10.578], [5.201, 2.459, 4.78], [0.395, 4.914, 4.629], [9.344, 9.809, 0.684], [2.843, 8.113, 7.096], [4.528, 3.934, 2.029], [8.685, 5.352, 0.685], [1.794, 2.876, 0.832], [0.904, 2.971, 8.56], [9.315, 4.963, 8.353], [3.782, 8.994, 4.191], [3.534, 6.678, 1.945], [2.868, 10.153, 9.435], [7.427, 0.931, 2.142], [0.744, 5.736, 1.703], [8.682, 9.502, 6.89]], "Y": [[1.647, 10.149, 1.882], [4.353, 3.277, 9.647]]}}, "run_times": ["a learned potential's quench at 7 K/ps in LAMMPS, 4 melts to a run, 4 runs (401 atoms): 3,328 to 3,912 s each on 4 vCPUs (AMD EPYC, Intel Xeon).", "a learned potential's quench of 6 small cells in LAMMPS (80 atoms): 222 s on 4 vCPUs (AMD EPYC).", "r²SCAN relaxation, 6 runs (80 atoms): 29 to 100 s each on 16 vCPUs (AMD EPYC, Intel Xeon).", "r²SCAN single point, 6 runs (80 atoms): 5 to 16 s each on 16 vCPUs (AMD EPYC, Intel Xeon).", "HSE06 single point, 6 runs (80 atoms): 12 to 25 s each on 16 vCPUs (AMD EPYC, Intel Xeon)."]}